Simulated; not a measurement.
{"formula": "FrHS3", "space_group": "P2_1", "property": "orbital make-up of the electronic states", "method": {"name": "r²SCAN+rVV10, with Löwdin's projections of the states", "program": "our DFT code", "known_error": "In our tests on 61 crystals, our DFT code and VASP agreed within 0.05 eV on a centre and 1 point on a share nine times in ten, but another choice of orbitals often changes a share by 10 to 60% of itself, and typically moves a centre by 0.1 eV, or by 0.3 for an early metal's d and 0.7 for a metal's p."}, "notes": ["Our DFT code projects the states on free atoms' orbitals, made orthogonal by Löwdin's method, and our own script averages over energy, so counts and shares are approximate.", "A shell's centre is the mean energy of the middle 80% of its filled states, over all its element's atoms, and its marks are the means around their 10% and 90% points. Its count includes its share of the bonds, so a formally empty shell has one too.", "Energies are from the valence-band top, and states are counted down to −12 eV, or −17 for S 3p. A shell may have gaps between its marks, so its centre is a mean and needn't be a level. Weight in a distant band can pull a mark far out, and the centre too.", "The shares of the highest filled and the lowest empty state are means over any states that are degenerate with them. Those within 0.3 eV can differ, since a flatter band nearby can outweigh that state.", "The rest of the states lies in shells that aren't named, such as most elements' outer s, or in no orbital, as between the atoms. Most metals' empty p shells aren't projected on, so their neighbours' counts and shares take in part of that weight.", "The values leave out spin–orbit coupling.", "The remaining notes are on the crystal's structure and ground state.", "Nearly all the compounds of Fr from which the hull is built are copies of like elements' compounds, so a missing competing phase is likelier than usual.", "The gap in r²SCAN+rVV10 is typically 20 to 30% too narrow, by our tests."], "caution": "The crystal's structure or ground state is in some doubt; see the notes after the results.", "values": {"filled_shells": {"H 1s": {"electrons_per_atom": 0.6, "centre_eV": -6.33, "lower_mark_eV": -10.5, "upper_mark_eV": -2.4}, "S 3p": {"electrons_per_atom": 4.4, "centre_eV": -3.31, "lower_mark_eV": -8.1, "upper_mark_eV": -0.6}}, "shares_within_0.3_eV_of_the_valence_band_top_percent": {"S 3p": 95, "H 1s": 1, "the rest": 4}, "shares_within_0.3_eV_of_the_conduction_band_bottom_percent": {"S 3p": 70, "H 1s": 1, "the rest": 30}, "shares_of_the_highest_filled_state_percent": {"S 3p": 96, "the rest": 4}, "shares_of_the_lowest_empty_state_percent": {"S 3p": 69, "H 1s": 1, "the rest": 30}}, "structure": {"cell": {"a": 4.805, "b": 8.373, "c": 7.733, "beta": 116.18}, "sites": [["Fr", "2a", 0.1489, 0, 0.2046], ["H", "2a", 0.3701, 0.4822, 0.2365], ["S", "2a", 0.0073, 0.8782, 0.623], ["S", "2a", 0.2097, 0.5708, 0.3183], ["S", "2a", 0.3982, 0.8153, 0.8648]], "relaxed_in": "r²SCAN+rVV10", "starting_structure": "a guess, made by putting other elements into another crystal's structure, with its cell estimated from like compounds, by learned potentials and a fit to DFT's volumes"}, "ground_state": {"method": "r²SCAN+rVV10", "program": "our DFT code", "energy_above_hull_meV_per_atom": 34, "magnetic_order": "none"}, "notes_on_the_results": {"notes": ["The remaining notes are on the crystal's structure and ground state.", "The crystal's relaxation moved far from the starting structure."]}, "run_times": {"this_property": ["Our DFT code, r²SCAN+rVV10 single point with density of states (10 atoms, 72 k-points, 672-point k-mesh for the density of states): 57 s on 16 vCPUs (Intel Xeon)."]}}